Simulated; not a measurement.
{"series": "Adsorption of the compounds MCp2 on bare anatase TiO₂(101)", "what_changes": "the central atom M", "about": "These values are gathered from the members' own records, and the series may have further members that aren't given here. A pair of members is compared in the methods that have both. The methods disagree on it if two put it in opposite orders, each by more than any stated margin, and it's otherwise too close to tell if one is within that margin. Signs are counted likewise. A percentage is null where the mean size is within the margin. Agreement between methods doesn't show that they're right.", "quantities": [{"quantity": "adsorption energy, in eV", "methods_and_checks": ["Plane-wave PAW DFT, with one adsorbate in a periodic slab's cell. A learned potential proposed the poses, r²SCAN+rVV10 relaxed the best, and the other functionals took its lowest structure, which they relaxed again on metals and left as it was elsewhere, so another form may be lower in them. Each value is for the lowest structure found in which the adsorbate stays whole, counted from the clean slab and the free adsorbate, and is negative for binding. A member that reacted in every start, or in effect in its lowest structure, is missing. Reactions weren't searched for and no barrier was calculated, so a member with no remark on a lower product may be only metastable too. Members can also differ in their cell, as each one's coverage shows, and unlike surfaces in their slab's thickness and in how fully they're ended."], "members": [{"member": "MgCp2", "note": "0.9 per nm²; Mg bonded to the surface's O at 1.98 Å, with 6 Mg–C bonds much stretched; its class is unchecked against measurements; its own record has a doubt", "r²SCAN+rVV10": -1.45, "rev-vdW-DF2": -1.18, "RPBE-D3": -1.25, "HSE06-D3": -1.71, "ωB97M-V": -1.37}, {"member": "CoCp2", "note": "0.9 per nm²; no bond to the surface; its class is unchecked against measurements; its own record has a doubt", "r²SCAN+rVV10": -1.17, "rev-vdW-DF2": -1.24, "RPBE-D3": -1.34, "HSE06-D3": -0.83}, {"member": "NiCp2", "note": "0.9 per nm²; C bonded to the surface's Ti at 2.72 Å; its class is unchecked against measurements; its own record has a doubt", "r²SCAN+rVV10": -0.76, "rev-vdW-DF2": -0.66, "RPBE-D3": -0.7, "HSE06-D3": -0.82}, {"member": "RuCp2", "note": "0.9 per nm²; C partly bonded to the surface's Ti at 2.86 Å; its class is unchecked against measurements", "r²SCAN+rVV10": -0.67, "rev-vdW-DF2": -0.53, "RPBE-D3": -0.63, "HSE06-D3": -0.79, "ωB97M-V": -0.7}], "agreement": {"margin": 0.05, "all methods": {"on_each_member's_sign": {"agree": 4, "disagree": 0}, "on_each_pair's_order": {"agree": 2, "disagree": 1, "too_close_to_tell": 3}}, "rev-vdW-DF2 against r²SCAN+rVV10": {"on_each_member's_sign": {"agree": 4, "disagree": 0}, "on_each_pair's_order": {"agree": 5, "disagree": 1}, "mean_difference": 0.11, "mean_absolute_difference_as_percent_of_the_mean_size": 14.3, "mean_absolute_difference_in_changes_between_members_as_percent_of_their_mean_size": 38.5}, "RPBE-D3 against r²SCAN+rVV10": {"on_each_member's_sign": {"agree": 4, "disagree": 0}, "on_each_pair's_order": {"agree": 5, "disagree": 1}, "mean_difference": 0.0325, "mean_absolute_difference_as_percent_of_the_mean_size": 11.6, "mean_absolute_difference_in_changes_between_members_as_percent_of_their_mean_size": 41.1}, "HSE06-D3 against r²SCAN+rVV10": {"on_each_member's_sign": {"agree": 4, "disagree": 0}, "on_each_pair's_order": {"agree": 3, "disagree": 0, "too_close_to_tell": 3}, "mean_difference": -0.025, "mean_absolute_difference_as_percent_of_the_mean_size": 19.3, "mean_absolute_difference_in_changes_between_members_as_percent_of_their_mean_size": 67.6}, "ωB97M-V against r²SCAN+rVV10": {"on_each_member's_sign": {"agree": 2, "disagree": 0}, "on_each_pair's_order": {"agree": 1, "disagree": 0}, "mean_difference": 0.025, "mean_absolute_difference_as_percent_of_the_mean_size": 5.2, "mean_absolute_difference_in_changes_between_members_as_percent_of_their_mean_size": 14.1}}}]}